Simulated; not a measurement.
{"reaction": "Rh(EtCp) + H2 → RhH2(EtCp)", "what": "Oxidative addition in the gas: the metal inserts into the H–H bond of H2.", "abbreviations": {"EtCp": "ethylcyclopentadienyl, C7H9"}, "about": "One reaction of two uncharged molecules in the gas. The first is a precursor for atomic layer or chemical vapour deposition, a fragment of one or the product of its earlier exchanges, and the other a co-reactant, etchant, by-product or radical that it may meet. Such reactions run where doses overlap, and are only analogues of those on a surface. The reaction was listed by rule, so the same pair may react faster in another way, and its molecules may never have been made. Each is taken as a monomer, though some, such as BH3 and many of Al's, dimerise. Formulas show which atoms are joined, and no multiple bonds.", "method": {"program": "PySCF 2.15.1, in Gaussian basis sets with density fitting. Elements beyond Kr have scalar-relativistic core potentials, and lighter ones no relativity.", "search": "The learned potential OrbMol-v2 searched each molecule's shapes, conformers and spins. It sought the path from random guesses with the bonds half made, and by drawing the free molecules together, and followed each saddle down on both sides. Isomers of one complex are taken to interconvert freely.", "structures": "The lowest few forms of each molecule and the lowest path's saddles were relaxed in ωB97X-D3(BJ), in def2-TZVP with def2-SVP on C and H. So were that path's intermediates, and the reactants' complex and the deepest one where the potential binds them by over 34 kJ/mol, in one whole spin. That functional also gave the harmonic vibrations (by finite differences), the dipoles, the Mayer bond orders and the Hirshfeld charges, whose free atoms are spherical, spin-restricted Hartree–Fock ones.", "energies": "Single points on those structures in def2-TZVPD, with no counterpoise correction. ωB97M-V is the main method, and each molecule has the spin that is lowest in it. Open shells are unrestricted, and so is a singlet saddle, pair's complex or molecule with a partly filled d shell, where ωB97X-D3(BJ) finds that lower. Those states were tested for stability only in that functional, from which the others start. The d⁰ molecules of Cr, Ru and Os were tested too, unless a doubt says otherwise, but are taken as open shells only where all four functionals prefer that by 8 kJ/mol or more, since exact exchange favours it. Other singlet molecules are restricted and untested. r²SCAN has no exact exchange, and usually puts barriers too low. Spin–orbit coupling is left out, but for the levels of free O, OH and halogen atoms, which are from separate first-order PBE0 runs in our DFT code.", "CCSD(T)": "On restricted Hartree–Fock orbitals with a frozen core, in def2-TZVPP, plus MP2's change on going to def2-QZVPP. It isn't extrapolated to a complete basis. Transition metals' outer s and p shells, and the d shells of Ga to Br and In to I, are correlated in these valence bases with no counterpoise correction, which overbinds their saddles and complexes (by up to 26 kJ/mol, or 39%, in a few tests in MP2).", "thermal_terms": "Ideal gases at 1 bar, of rigid rotors with unscaled harmonic vibrations, each in one conformer. The entropy of modes under about 100 cm⁻¹ is damped by Grimme's formula. All the methods share these terms.", "rates": "Transition-state theory from the free reactants over each saddle, with Eckart's tunnelling. That is in series with their meeting, as hard spheres 5 Å across, and with the products' parting, by detailed balance with such a meeting (or for a single product, with its falling apart at kT/h). They're forward rates, in the limit of high pressure, with any complex in a steady state. An error of 10 kJ/mol changes one eightfold at 300 °C. The shared entropies' error can be tenfold too, and isn't in the spread."}, "known_errors": ["Against measurements on small molecules, ωB97M-V missed three of our five marks. Its reaction enthalpies are off by 7 kJ/mol on average (8%) in 27 cases with no transition metal, which passed, and by 20 (24%) in 14 with one, which missed. Its 16 rates of abstraction are off threefold on average, which passed. Its 12 other rates are off twentyfold, and their changes between like cases by 106%, which missed. The worst are its only two of transition metals: Ti(NMe2)4 with NH3 is ten million times too slow, for no known reason, and Fe(CO)4 with H2, which changes spin, 20,000 times too fast. Its 20 activation energies are off by 7 kJ/mol (42%), which missed. In that order CCSD(T), which lacks that Ti case, is off by 6%, 16%, elevenfold, eightfold and 21%. Four more cases have no calculated rate. Nearly all the rates are of silanes and germanes, and none is of Mo, W, Ru, Rh or Ir, nor of an exchange between centres, a silylation, an addition to an oxo or a transfer of O.", "In 47 random cases with a rate, most of them small, a separate search from other random starts gave one over ten times higher in 1 (2%), by 300,000 times, and over ten times lower in 2.", "DFT refines only the potential's lowest saddle for a stage, unless that fails. "], "molecules": {"Rh(EtCp)": {"spin": "triplet", "other_spins_over_it_kJ_mol": {"singlet, as one determinant that mixes spins (⟨S²⟩ is 1.00 in ωB97M-V), so the pure spin's gap can be twice this": {"ωB97M-V": 26.9, "PW6B95-D3(BJ)": 24.5, "PBE0-D3(BJ)": 25.5, "r²SCAN-D4": 23.7}}, "charges_e": ["Rh +0.23"], "dipole_D": 1.5, "symmetry_number": 1}, "H2": {"spin": "singlet", "reacting_bonds": ["H–H 0.76 Å, order 1.00"], "dipole_D": 0.0, "symmetry_number": 2}, "RhH2(EtCp)": {"spin": "singlet", "reacting_bonds": ["Rh–H 1.56 Å, order 0.89"], "charges_e": ["Rh +0.24"], "dipole_D": 2.36, "symmetry_number": 1}}, "the_parted_bond_in_the_product": "H–H 1.84 Å, order 0.04", "reaction_enthalpy_at_298_K_kJ_mol": {"ωB97M-V": -115.1, "PW6B95-D3(BJ)": -111.0, "PBE0-D3(BJ)": -123.9, "r²SCAN-D4": -153.5, "CCSD(T)": -142.1, "range": "42.5 kJ/mol, 33% of their mean size", "signs": "agree"}, "of_which_zero_point_kJ_mol": 17.6, "reaction_entropy_at_298_K_J_mol_K": -135.4, "ωB97M-V_reaction_free_energy_at_1_bar_kJ_mol": {"100 °C": -64.5, "200 °C": -50.8, "300 °C": -36.9, "400 °C": -23.0}, "paths": [{"whole_spin": "singlet", "tries": 88, "path": "The lowest found. A lower one may exist.", "stages": [{"no_barrier": "On the potential the free reactants can fall together into the product with no barrier. ωB97X-D3(BJ) single points at 25 places on that approach, from +48 to -118 kJ/mol over those molecules in their lowest spins, show none over 4 kJ/mol, though one between two of them wouldn't show, and that functional and basis tend to bind more than ωB97M-V does."}]}, {"whole_spin": "triplet", "tries": 384, "path": "The lowest found, which DFT didn't confirm whole, so it has no rate. A lower one may exist.", "stages": [{"no_saddle_in_DFT": "The potential has one between the reactants' complex and an intermediate with both the old and the new bonds. DFT converged one from it, but its descents didn't reach those minima.", "electronic_energy_of_the_potentials_saddle_over_the_free_reactants_kJ_mol": {"ωB97M-V": -3.4, "PW6B95-D3(BJ)": -5.3, "PBE0-D3(BJ)": -2.1, "r²SCAN-D4": -0.8, "range": "4.5 kJ/mol, of values near zero", "signs": "too near zero to tell"}}, {"saddle_between": "an intermediate with both the old and the new bonds and the product, by descents in DFT", "imaginary_mode_cm-1": "1112i", "enthalpy_over_the_free_reactants_at_298_K_kJ_mol": {"ωB97M-V": -21.9, "PW6B95-D3(BJ)": -16.1, "PBE0-D3(BJ)": -32.8, "r²SCAN-D4": -64.1, "range": "48.0 kJ/mol, 142% of their mean size", "signs": "agree"}, "of_which_zero_point_kJ_mol": 7.4, "entropy_at_298_K_J_mol_K": -113.1, "parting": ["H–H 2.04 Å, order 0.05"], "forming": ["Rh–H 1.60 Å, order 0.91", "Rh–H 1.56 Å, order 0.93"], "charge_on_the_first_reactants_atoms_e": 0.23, "spin_on_them": 1.94, "structure_Å": "Rh 0.00 0.00 0.00; C -3.50 -0.32 -1.20; H -3.46 -1.42 -1.18; H -4.44 -0.03 -1.70; H -2.66 0.04 -1.82; C -3.43 0.27 0.21; H -3.51 1.37 0.16; H -4.29 -0.08 0.80; C -2.17 -0.08 0.96; C -1.57 -1.38 1.05; H -1.95 -2.29 0.59; C -0.43 -1.30 1.89; H 0.22 -2.12 2.17; C -0.28 0.07 2.28; H 0.50 0.46 2.94; C -1.35 0.82 1.70; H -1.54 1.88 1.83; H 0.44 1.14 -1.03; H 0.18 -0.86 -1.29"}], "lowest_complexes_found": [{"what": "an intermediate with both the old and the new bonds", "enthalpy_over_the_free_reactants_at_298_K_kJ_mol": {"ωB97M-V": -70.2, "PW6B95-D3(BJ)": -68.8, "PBE0-D3(BJ)": -82.5, "r²SCAN-D4": -100.4, "range": "31.6 kJ/mol, 39% of their mean size", "signs": "agree"}, "entropy_at_298_K_J_mol_K": -102.9, "parting": ["H–H 0.87 Å, order 0.64"], "forming": ["Rh–H 1.73 Å, order 0.38", "Rh–H 1.72 Å, order 0.38"], "charge_on_the_first_reactants_atoms_e": 0.01, "spin_on_them": 1.93}]}], "rates": {"whole_spin": "singlet", "no_saddle": "The methods enter only by the reaction's free energy, so their agreement says nothing of the rate's error.", "°C": [100, 200, 300, 400], "log10_rate_constant_cm3_per_molecule_and_s": {"hard spheres": [-8.8, -8.8, -8.7, -8.7]}, "ωB97M-V_log10_chance_per_collision": [0.0, 0.0, 0.0, 0.0], "ωB97M-V_limited_at_300_°C_by": "the reactants' meeting, so this is only a ceiling, and the need to line up can make the real rate far lower"}, "doubts": ["A single product has to lose its energy in collisions, so at a reactor's low pressure the rate can be far lower, or the product may fall apart in another way.", "Some of these results are doubtful; see the notes after them."], "notes_on_the_results": {"doubts": ["The rate is the singlet path's, which the reactants in their lowest spins can reach only by a change of spin. That crossing wasn't calculated, and can make it far slower."]}, "run_times": ["search over shapes, conformers and spins, with the learned potential OrbMol-v2, 3 runs (2 to 19 atoms): 12 to 194 s each on 4 vCPUs (AMD EPYC, Intel Xeon).", "ωB97X-D3(BJ) relaxations and vibrations, and single points in four functionals, in PySCF (17 atoms): 2,721 s on 16 vCPUs (AMD EPYC).", "ωB97X-D3(BJ) relaxations and vibrations, and single points in four functionals, in PySCF (2 atoms): 8 s on 4 vCPUs (AMD EPYC).", "ωB97X-D3(BJ) relaxations and vibrations, and single points in four functionals, in PySCF (19 atoms): 3,023 s on 8 vCPUs (Intel Xeon).", "search for a reaction's path, with the learned potential OrbMol-v2, 3 runs (19 atoms): 563 to 1,017 s each on 16 vCPUs (AMD EPYC).", "ωB97X-D3(BJ) single points along a path, in PySCF (19 atoms): 967 s on 8 vCPUs (Intel Xeon).", "ωB97X-D3(BJ) saddle search and vibrations, and single points in four functionals, in PySCF, 2 runs (19 atoms): 3,641 to 3,690 s each on 8 vCPUs (AMD EPYC).", "ωB97X-D3(BJ) relaxation of a complex, its vibrations, and single points in four functionals, in PySCF (19 atoms): 2,113 s on 8 vCPUs (AMD EPYC).", "CCSD(T) in a triple-zeta basis, and MP2 in that and a quadruple-zeta one, in PySCF, 2 runs (17 to 19 atoms): 10,708 to 18,105 s each on 32 vCPUs (AMD EPYC).", "CCSD(T) in a triple-zeta basis, and MP2 in that and a quadruple-zeta one, in PySCF (2 atoms): 4 s on 4 vCPUs (AMD EPYC)."]}